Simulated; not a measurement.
{"formula": "Zr2Mn3Ru", "space_group": "P6_3/mmc", "property": "orbital make-up of the electronic states", "method": {"name": "r²SCAN, with Löwdin's projections of the states", "program": "our DFT code", "known_error": "In our tests on 61 crystals, our DFT code and VASP agreed within 0.05 eV on a centre and 1 point on a share nine times in ten, but another choice of orbitals often changes a share by 10 to 60% of itself, and typically moves a centre by 0.1 eV, or by 0.3 for an early metal's d and 0.7 for a metal's p."}, "notes": ["Our DFT code projects the states on free atoms' orbitals, made orthogonal by Löwdin's method, and our own script averages over energy, so counts and shares are approximate.", "A shell's centre is the mean energy of the middle 80% of its filled states, over all its element's atoms, and its marks are the means around their 10% and 90% points. Its count includes its share of the bonds, so a formally empty shell has one too.", "Energies are from the Fermi level, and states are counted down to −12 eV, or −17 for Zr 4d. A shell may have gaps between its marks, so its centre is a mean and needn't be a level. Weight in a distant band can pull a mark far out, and the centre too.", "Densities of states are of both spins, and are converged to about 5%, except beside narrow peaks and in dips. Those at the Fermi level are averaged over about 0.1 eV, so beside a steep edge they take in its tail.", "The rest of the states lies in shells that aren't named, such as most elements' outer s, or in no orbital, as between the atoms. Most metals' empty p shells aren't projected on, so their neighbours' counts and shares take in part of that weight.", "The remaining notes are on the crystal's structure and ground state.", "A non-collinear magnetic order, of which none was calculated, may be lower.", "r²SCAN can give a metal moments that are too large, or that the real one lacks, and can choose the wrong order.", "r²SCAN's large moments on Mn made several metals' volumes over 5% too large in our tests."], "caution": "The crystal's structure or ground state is in some doubt; see the notes after the results.", "values": {"filled_shells": {"Zr 4d": {"electrons_per_atom": 3.1, "centre_eV": -1.91, "lower_mark_eV": -4.2, "upper_mark_eV": -0.3}, "Mn 3d": {"electrons_per_atom": 5.6, "centre_eV": -2.78, "lower_mark_eV": -4.1, "upper_mark_eV": -0.8}, "Ru 4d": {"electrons_per_atom": 7.5, "centre_eV": -2.54, "lower_mark_eV": -4.2, "upper_mark_eV": -1.0}}, "states_at_the_fermi_level_per_eV_per_atom": 0.92, "mean_states_per_eV_per_atom_in_ranges_from_the_fermi_level": {"−1.5 to 0 eV": 1.01, "−0.3 to 0 eV": 0.97, "0 to 0.3 eV": 0.92, "0 to 1.5 eV": 0.99}, "shares_at_the_fermi_level_percent": {"Zr 4d": 38, "Mn 3d": 36, "Ru 4d": 9, "the rest": 17}, "states_at_the_fermi_level_per_eV_per_atom_of_its_element": {"Zr 4d": 1.06, "Mn 3d": 0.67, "Ru 4d": 0.48}}, "structure": {"cell": {"a": 5.131, "c": 8.559}, "sites": [["Zr", "4f", "1/3", "2/3", 0.0617], ["Mn", "6h", 0.8316, 0.6632, 0.25], ["Ru", "2a", 0, 0, 0]], "relaxed_in": "r²SCAN", "starting_structure": "a guess, made by putting other elements into another crystal's structure, and relaxing or resizing it with learned potentials"}, "ground_state": {"method": "r²SCAN", "program": "our DFT code", "energy_above_hull_meV_per_atom": 43, "magnetic_order": "antiferromagnetic"}, "notes_on_the_results": {"notes": ["Within 1.5 eV of the Fermi level the density of states, per eV and atom and averaged over about 0.1 eV, is highest (1.25) at the upper end of that range. Within 1.5 eV of the Fermi level it is lowest (0.75) at +0.55 eV.", "The remaining notes are on the crystal's structure and ground state.", "In its magnetic order, a distortion strains the crystal by up to 0.9% and shifts atoms by up to 0.09 Å, which is averaged out in the structure that is given."]}, "run_times": {"this_property": ["Our DFT code, r²SCAN single point with density of states (24 atoms, 112 k-points, 832-point k-mesh for the density of states, spin-polarised): 3.4 min on 16 vCPUs (AMD EPYC)."]}}